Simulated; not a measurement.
{"series": "Adsorption of ClF3 on monoclinic HfO₂(001)", "what_changes": "how the surface is ended", "about": "These values are gathered from the members' own records, and the series may have further members that aren't given here. A pair of members is compared in the methods that have both. The methods disagree on it if two put it in opposite orders, each by more than any stated margin, and it's otherwise too close to tell if one is within that margin. Signs are counted likewise. A percentage is null where the mean size is within the margin. Agreement between methods doesn't show that they're right.", "quantities": [{"quantity": "adsorption energy, in eV", "methods_and_checks": ["Plane-wave PAW DFT, with one adsorbate in a periodic slab's cell. A learned potential proposed the poses, r²SCAN+rVV10 relaxed the best, and the other functionals took its lowest structure, which they relaxed again on metals and left as it was elsewhere, so another form may be lower in them. Each value is for the lowest structure found in which the adsorbate stays whole, counted from the clean slab and the free adsorbate, and is negative for binding. A member that reacted in every start, or in effect in its lowest structure, is missing. Reactions weren't searched for and no barrier was calculated, so a member with no remark on a lower product may be only metastable too. Members can also differ in their cell, as each one's coverage shows, and unlike surfaces in their slab's thickness and in how fully they're ended."], "members": [{"member": "fluorinated monoclinic HfO₂(001), with 7.6 bridging F per nm²", "note": "0.9 per nm²; F bonded to the surface's Hf at 2.24 Å; counted from a metastable form of the clean slab; the search also met a lower product of a reaction, at -1.83 eV in r²SCAN+rVV10; its class is unchecked against measurements", "r²SCAN+rVV10": -0.89, "rev-vdW-DF2": -0.66, "RPBE-D3": -0.44, "HSE06-D3": -0.72, "ωB97M-V": -0.89}, {"member": "aminated monoclinic HfO₂(001), with 3.8 bridging NH₂ and 3.8 bridging OH per nm²", "note": "0.9 per nm²; F bonded to the surface's Hf at 2.27 Å, hydrogen-bonded; counted from a metastable form of the clean slab; the search also met a lower product of a reaction, at -3.72 eV in r²SCAN+rVV10; its class is unchecked against measurements", "r²SCAN+rVV10": -0.88, "rev-vdW-DF2": -0.79, "RPBE-D3": -0.58, "HSE06-D3": -0.52, "ωB97M-V": -0.44}, {"member": "hydroxylated monoclinic HfO₂(001), with 7.6 bridging OH per nm²", "note": "0.9 per nm²; F bonded to the surface's Hf at 2.13 Å, with 1 Cl–F bond much stretched; the search also met a lower product of a reaction, at -2.69 eV in r²SCAN+rVV10; its class is unchecked against measurements; its own record has a doubt", "r²SCAN+rVV10": -1.23, "rev-vdW-DF2": -1.14, "RPBE-D3": -0.93, "HSE06-D3": -0.96, "ωB97M-V": -0.92}], "agreement": {"margin": 0.05, "all methods": {"on_each_member's_sign": {"agree": 3, "disagree": 0}, "on_each_pair's_order": {"agree": 1, "disagree": 1, "too_close_to_tell": 1}}, "rev-vdW-DF2 against r²SCAN+rVV10": {"on_each_member's_sign": {"agree": 3, "disagree": 0}, "on_each_pair's_order": {"agree": 2, "disagree": 0, "too_close_to_tell": 1}, "mean_difference": 0.137, "mean_absolute_difference_as_percent_of_the_mean_size": 13.7, "mean_absolute_difference_in_changes_between_members_as_percent_of_their_mean_size": 40.0}, "RPBE-D3 against r²SCAN+rVV10": {"on_each_member's_sign": {"agree": 3, "disagree": 0}, "on_each_pair's_order": {"agree": 2, "disagree": 0, "too_close_to_tell": 1}, "mean_difference": 0.35, "mean_absolute_difference_as_percent_of_the_mean_size": 35.0, "mean_absolute_difference_in_changes_between_members_as_percent_of_their_mean_size": 42.9}, "HSE06-D3 against r²SCAN+rVV10": {"on_each_member's_sign": {"agree": 3, "disagree": 0}, "on_each_pair's_order": {"agree": 2, "disagree": 0, "too_close_to_tell": 1}, "mean_difference": 0.267, "mean_absolute_difference_as_percent_of_the_mean_size": 26.7, "mean_absolute_difference_in_changes_between_members_as_percent_of_their_mean_size": 54.3}, "ωB97M-V against r²SCAN+rVV10": {"on_each_member's_sign": {"agree": 3, "disagree": 0}, "on_each_pair's_order": {"agree": 1, "disagree": 0, "too_close_to_tell": 2}, "mean_difference": 0.25, "mean_absolute_difference_as_percent_of_the_mean_size": 25.0, "mean_absolute_difference_in_changes_between_members_as_percent_of_their_mean_size": 125.7}}}]}